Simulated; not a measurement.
{"title": "O dissolved in HfN, between its sites and at its vacancies", "series": ["Light impurities in HfN, at Hf vacancies", "Light impurities in HfN, at N vacancies", "Light impurities in HfN, between the sites", "O in conducting nitrides, at vacancies", "O in conducting nitrides, between the sites"], "method": "Plane-wave PAW DFT in VASP 6.6.1, in a neutral periodic cell of the ideal crystal, of fixed size, with no spin–orbit coupling. The supercells have no spin, though PBEsol tested the guest's main structures for a moment. The learned potentials PET-OMat-S 1.0 and PET-MAD-S 1.6 proposed structures and shaped the optimiser's steps, and give none of the values. r²SCAN relaxed them with quicker settings: a coarse 2×2×2 k-mesh, a smearing of 0.2 eV, a cutoff of 400 eV, and softer PAW datasets, some with fewer semicore shells. Those also gave the guest's force constants, by central differences with the host held still. Its final energies are single points at 500 eV, with the recommended or harder datasets, on a 6×6×6 mesh in the coarse mesh's density (Harris's energy), extrapolated from a smearing of 0.1 eV to none. For those each structure was given any symmetry that it had within 0.1 Å, and stretched to those datasets' lattice, which was relaxed at 800 eV. r²SCAN+rVV10, PBEsol and RPBE gave single points at those structures on the coarse mesh, stretched to each one's own lattice (for r²SCAN+rVV10 only to first order, by the pressure), and take r²SCAN's correction for the mesh and its force constants. Each relaxed its own gases and elements.", "search": "Each potential relaxed the guest from starts all over the crystal and within 2.8 Å of each vacancy, and shook the lowest forms. Forms with a neighbour of another element in the vacancy, and the guest at that neighbour's site, were also sought. r²SCAN screened the unlike low ones by single points, and relaxed the likeliest. A lower form can be missed, and the guest meets no other defect or guest. Twenty random cases were searched again, harder and from another seed but with the same potentials. They gave no lower interstitial, and one trap that was 0.04 eV lower. ", "definitions": "A solution energy is that of putting one guest atom in the crystal, in the lowest form found, and is positive where that costs energy. It's static unless it has the zero-point energies, of the guest and the gas alone. At a vacancy the guest may take the empty site or lie beside it, and the removed atom joins its own pure element (hexagonal close-packed Hf; N₂ gas), so those energies are lower in a crystal that is poor in that element, and the sites are not for one equilibrium. A binding energy is that gained when an interstitial guest meets a vacancy that is already there. A solubility is the guests per host atom in equilibrium with 1 bar of each named gas, for an ideal gas and guests that don't meet. Above about −2 it only says how far the guest's activity must fall for the solution to be dilute, and any compound that the guest forms with the host would cap it. Values at a temperature count the guest's own harmonic vibrations and its equivalent places, but not the host's vibrations, expansion, melting or changes of phase, which can be worth a decade or two. A relaxation volume is the defect's swelling of the crystal at a fixed shape: the rise in the cell's pressure times its volume, over the bulk modulus for an even scaling of the perfect crystal. A free crystal's can differ much where the crystal is anisotropic or its atoms shift under pressure, and a small one even in sign. The strain energy is roughly what the even swelling would release, and hasn't been taken off.", "known_errors": "We found no sound measurement for this sort of guest and host, so these values are unchecked. In tests, a still finer mesh moved solution and binding energies by up to 0.07 eV (6%) in eight cases, harder datasets at 600 eV by up to 0.04 eV (1%) in six, and a self-consistent density moved five solution energies by up to 0.03 eV (1%). Seventeen metals' vacancies were within 3% of a second program's. The fine mesh's own correction can be 0.6 eV (20 to 60%), so the other methods, which borrow it, aren't wholly independent. The cell's size wasn't tested. Relaxation volumes come from the coarse mesh, and were up to 12% off for five interstitials, and probably about 20% for copper's vacancy, though one doubtful test gave 50%.", "host": {"name": "HfN", "structure": "rock salt", "space_group": "Fm-3m (225)", "r²SCAN lattice constants, Å": [4.522, 4.522, 4.522], "r²SCAN bulk modulus, under a uniform stretch with no relaxation, GPa": 291, "supercell": "128 sites, about 13 Å or more from their images", "formation energy, eV per atom": {"r²SCAN": -1.92, "r²SCAN+rVV10": -2.01, "PBEsol": -1.9, "RPBE": -1.49}, "r²SCAN mean Bader charges, e": {"Hf": 1.97, "N": -1.97}}, "forms": {"as an interstitial": {"solution energy, eV": {"from O₂ gas": {"static": {"r²SCAN": -0.76, "r²SCAN+rVV10": -0.81, "PBEsol": -0.27, "RPBE": -0.15}, "with zero-point energies": {"r²SCAN": -0.68, "r²SCAN+rVV10": -0.73, "PBEsol": -0.19, "RPBE": -0.07}}, "from H₂O, leaving H₂": {"static": {"r²SCAN": 1.73, "r²SCAN+rVV10": 1.68, "PBEsol": 2.37, "RPBE": 2.21}, "with zero-point energies": {"r²SCAN": 1.56, "r²SCAN+rVV10": 1.51, "PBEsol": 2.2, "RPBE": 2.05}}}, "agreement": "r²SCAN, r²SCAN+rVV10, PBEsol and RPBE put the static solution energy from O₂ gas from -0.81 to -0.15 eV, a spread of 87% of r²SCAN's value.", "log₁₀ of the solubility in this form": {"under O₂": {"100 °C": {"r²SCAN": 4.5, "r²SCAN+rVV10": 5.2, "PBEsol": -2.2, "RPBE": -3.7}, "400 °C": {"r²SCAN": 0.2, "r²SCAN+rVV10": 0.6, "PBEsol": -3.5, "RPBE": -4.4}, "800 °C": {"r²SCAN": -1.8, "r²SCAN+rVV10": -1.5, "PBEsol": -4.1, "RPBE": -4.6}}, "under H₂O and H₂": {"100 °C": {"r²SCAN": -23.8, "r²SCAN+rVV10": -23.1, "PBEsol": -32.5, "RPBE": -30.5}, "400 °C": {"r²SCAN": -14.3, "r²SCAN+rVV10": -14.0, "PBEsol": -19.2, "RPBE": -18.1}, "800 °C": {"r²SCAN": -9.8, "r²SCAN+rVV10": -9.6, "PBEsol": -12.9, "RPBE": -12.2}}}, "r²SCAN's lowest form": {"form": "The guest lies 1.95 Å from the nearest site, which is one of N.", "guest's nearest atoms' distances, Å": {"Hf": [1.99, 1.99, 1.99, 1.99], "N": [2.25, 2.25, 2.25, 2.25]}, "guest's Bader charge, e": -1.25, "guest's Bader volume, Å³": 7.4, "quanta of the guest's vibrations, meV": [88, 88, 88], "relaxation volume, Å³": 11.5, "strain energy of the fixed cell, eV": 0.08, "atoms around the guest (x y z from it, Å)": "Hf -1.15 -1.15 1.15; Hf -1.15 1.15 -1.15; Hf 1.15 -1.15 -1.15; Hf 1.15 1.15 1.15; N -1.30 -1.30 -1.30; N -1.30 1.30 1.30; N 1.30 -1.30 1.30; N 1.30 1.30 -1.30"}}, "at the Hf vacancy": {"lone vacancy's formation energy, eV": {"r²SCAN": 1.42, "r²SCAN+rVV10": 1.7, "PBEsol": 2.29, "RPBE": 1.2}, "solution energy, with the making of the vacancy, eV": {"from O₂ gas": {"static": {"r²SCAN": 0.51, "r²SCAN+rVV10": 0.72, "PBEsol": 1.78, "RPBE": 0.85}, "with zero-point energies": {"r²SCAN": 0.57, "r²SCAN+rVV10": 0.78, "PBEsol": 1.84, "RPBE": 0.92}}, "from H₂O, leaving H₂": {"static": {"r²SCAN": 3.0, "r²SCAN+rVV10": 3.21, "PBEsol": 4.42, "RPBE": 3.22}, "with zero-point energies": {"r²SCAN": 2.81, "r²SCAN+rVV10": 3.02, "PBEsol": 4.23, "RPBE": 3.04}}}, "binding energy, eV": {"static": {"r²SCAN": 0.14, "r²SCAN+rVV10": 0.17, "PBEsol": 0.24, "RPBE": 0.19}, "with zero-point energies": {"r²SCAN": 0.16, "r²SCAN+rVV10": 0.19, "PBEsol": 0.26, "RPBE": 0.21}}, "agreement": "r²SCAN, r²SCAN+rVV10, PBEsol and RPBE put the static binding energy from 0.14 to 0.24 eV, a spread of 71% of r²SCAN's value.", "log₁₀ of the vacancies per host atom that would trap half of the guests": {"100 °C": {"r²SCAN": -3.2, "r²SCAN+rVV10": -3.5, "PBEsol": -4.5, "RPBE": -3.8}, "400 °C": {"r²SCAN": -2.2, "r²SCAN+rVV10": -2.4, "PBEsol": -3.0, "RPBE": -2.6}, "800 °C": {"r²SCAN": -1.8, "r²SCAN+rVV10": -1.9, "PBEsol": -2.3, "RPBE": -2.1}}, "in r²SCAN": {"form": "The guest lies 1.56 Å from the nearest site, which is one of Hf. Site with no atom of its own within 0.7 Å: Hf (1.6 Å from the guest).", "guest's nearest atoms' distances, Å": {"Hf": [2.0, 2.0, 2.0], "N": [2.24, 2.24, 2.24, 2.48]}, "guest's Bader charge, e": -1.14, "guest's Bader volume, Å³": 9.8, "quanta of the guest's vibrations, meV": [62, 80, 80], "relaxation volume, Å³": 6.4, "strain energy of the fixed cell, eV": 0.03, "atoms around the guest (x y z from it, Å)": "Hf -1.26 -1.26 -0.90; Hf -1.26 0.90 1.26; Hf 0.90 -1.26 1.26; N 1.06 1.06 1.66; N 1.06 -1.66 -1.06; N -1.66 1.06 -1.06; N -1.43 -1.43 1.43; N 3.23 0.89 -0.89; N 0.89 3.23 -0.89; N 0.89 0.89 -3.23"}}, "at the N vacancy": {"lone vacancy's formation energy, eV": {"r²SCAN": 3.41, "r²SCAN+rVV10": 3.6, "PBEsol": 3.45, "RPBE": 2.6}, "solution energy, with the making of the vacancy, eV": {"from O₂ gas": {"static": {"r²SCAN": -0.93, "r²SCAN+rVV10": -0.91, "PBEsol": -0.93, "RPBE": -0.96}, "with zero-point energies": {"r²SCAN": -0.92, "r²SCAN+rVV10": -0.9, "PBEsol": -0.92, "RPBE": -0.95}}, "from H₂O, leaving H₂": {"static": {"r²SCAN": 1.55, "r²SCAN+rVV10": 1.58, "PBEsol": 1.7, "RPBE": 1.4}, "with zero-point energies": {"r²SCAN": 1.32, "r²SCAN+rVV10": 1.34, "PBEsol": 1.47, "RPBE": 1.17}}}, "binding energy, eV": {"static": {"r²SCAN": 3.59, "r²SCAN+rVV10": 3.7, "PBEsol": 4.12, "RPBE": 3.41}, "with zero-point energies": {"r²SCAN": 3.65, "r²SCAN+rVV10": 3.77, "PBEsol": 4.19, "RPBE": 3.48}}, "agreement": "r²SCAN, r²SCAN+rVV10, PBEsol and RPBE put the static binding energy from 3.41 to 4.12 eV, a spread of 20% of r²SCAN's value.", "log₁₀ of the vacancies per host atom that would trap half of the guests": {"100 °C": {"r²SCAN": -49.7, "r²SCAN+rVV10": -51.2, "PBEsol": -56.8, "RPBE": -47.3}, "400 °C": {"r²SCAN": -27.9, "r²SCAN+rVV10": -28.8, "PBEsol": -31.9, "RPBE": -26.6}, "800 °C": {"r²SCAN": -17.8, "r²SCAN+rVV10": -18.4, "PBEsol": -20.3, "RPBE": -17.0}}, "in r²SCAN": {"form": "The guest is on a site of N, 0.0 Å from its centre.", "guest's nearest atoms' distances, Å": {"Hf": [2.33, 2.33, 2.33, 2.33, 2.33, 2.33]}, "guest's Bader charge, e": -1.52, "guest's Bader volume, Å³": 11.3, "quanta of the guest's vibrations, meV": [43, 43, 43], "relaxation volume, Å³": 0.3, "strain energy of the fixed cell, eV": 0.0, "atoms around the guest (x y z from it, Å)": "Hf -2.33 0.00 0.00; Hf 0.00 -2.33 0.00; Hf 0.00 0.00 2.33; Hf 0.00 0.00 -2.33; Hf 0.00 2.33 0.00; Hf 2.33 0.00 0.00; N 0.00 2.24 2.24; N 0.00 -2.24 -2.24; N 2.24 0.00 2.24; N 2.24 -2.24 0.00; N -2.24 0.00 -2.24; N -2.24 2.24 0.00; N 2.24 2.24 0.00; N 2.24 0.00 -2.24; N 0.00 2.24 -2.24; N -2.24 -2.24 0.00; N -2.24 0.00 2.24; N 0.00 -2.24 2.24"}}}, "run_times": ["a perfect crystal, relaxed in r²SCAN in VASP, 3 runs (2 atoms): 105 to 262 s each on 32 vCPUs (AMD EPYC, Intel Xeon).", "a perfect crystal, relaxed in PBEsol in VASP, 2 runs (2 atoms): 87 to 167 s each on 32 vCPUs (AMD EPYC).", "a perfect crystal, relaxed in RPBE in VASP, 2 runs (2 atoms): 69 to 115 s each on 32 vCPUs (AMD EPYC).", "a perfect crystal, relaxed in r²SCAN+rVV10 in VASP, 2 runs (2 atoms): 176 to 200 s each on 32 vCPUs (AMD EPYC).", "a reference gas, relaxed in r²SCAN in VASP, with its vibrations, 4 runs (2 to 3 atoms): 197 to 478 s each on 16 vCPUs (AMD EPYC).", "a reference gas, relaxed in PBEsol in VASP, with its vibrations, 4 runs (2 to 3 atoms): 131 to 297 s each on 16 vCPUs (AMD EPYC, Intel Xeon).", "a reference gas, relaxed in RPBE in VASP, with its vibrations, 4 runs (2 to 3 atoms): 90 to 297 s each on 16 vCPUs (AMD EPYC, Intel Xeon).", "a reference gas, relaxed in r²SCAN+rVV10 in VASP, with its vibrations, 4 runs (2 to 3 atoms): 550 to 1,448 s each on 16 vCPUs (AMD EPYC).", "single points in r²SCAN and r²SCAN+rVV10 in VASP, with Bader charges by critic2, and r²SCAN's levels on the fine mesh, 7 runs (127 to 129 atoms): 4,090 to 10,538 s each on 32 vCPUs (AMD EPYC, Intel Xeon).", "a PBEsol single point in VASP, on the coarse mesh, 7 runs (127 to 129 atoms): 1,061 to 2,064 s each on 16 vCPUs (AMD EPYC, Intel Xeon).", "a RPBE single point in VASP, on the coarse mesh, 7 runs (127 to 129 atoms): 1,411 to 2,134 s each on 16 vCPUs (AMD EPYC, Intel Xeon).", "a search for forms and paths with the learned potential PET-OMat-S 1.0, which only proposes structures (129 atoms): 697 s on 8 vCPUs (AMD EPYC).", "a search for forms and paths with the learned potential PET-MAD-S 1.6, which only proposes structures (129 atoms): 2,850 s on 8 vCPUs (AMD EPYC).", "the choice of the next runs, with any further paths from the learned potential PET-OMat-S 1.0, 4 runs: 2 to 4 s each on 4 vCPUs (AMD EPYC, Intel Xeon).", "a r²SCAN single point in VASP, to screen a proposed structure, 10 runs (129 atoms): 934 to 2,516 s each on 16 vCPUs (AMD EPYC, Intel Xeon).", "a r²SCAN relaxation in VASP, with the guest's force constants, 3 runs (128 to 129 atoms): 2,305 to 3,441 s each on 32 vCPUs (AMD EPYC).", "a r²SCAN search for a saddle in VASP, with the guest's force constants and a descent to its ends (129 atoms): 7,689 s on 32 vCPUs (AMD EPYC).", "PBEsol single points in VASP, with and without spin, 4 runs (128 to 129 atoms): 1,454 to 2,532 s each on 16 vCPUs (AMD EPYC, Intel Xeon).", "a search for single sites' forms with the learned potential PET-MAD-S 1.6, which only proposes structures, 2 runs (127 atoms): 495 to 572 s each on 4 vCPUs (AMD EPYC).", "a search for single sites' forms with the learned potential PET-OMat-S 1.0, which only proposes structures, 2 runs (127 atoms): 479 to 547 s each on 4 vCPUs (AMD EPYC).", "a r²SCAN relaxation in VASP, 2 runs (127 atoms): 927 to 1,387 s each on 32 vCPUs (AMD EPYC).", "a search for the guest's forms at a vacancy with the learned potential PET-OMat-S 1.0, which only proposes structures, 4 runs (128 atoms): 91 to 153 s each on 8 vCPUs (AMD EPYC, Intel Xeon).", "a search for the guest's forms at a vacancy with the learned potential PET-MAD-S 1.6, which only proposes structures, 2 runs (128 atoms): 143 to 245 s each on 8 vCPUs (AMD EPYC)."]}